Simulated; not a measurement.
{"film": "amorphous InGaZnO₄ of low density (5.53 g/cm³)", "defect": "one Cl in place of an O", "method": "Plane-wave PAW DFT in our DFT code, at the one k-point (¼, ¼, ¼) and at the film's own fixed lattice. r²SCAN found the structures, with the middle of a smooth cutoff at 330 eV in the searches and then at 540 eV. HSE06, DD-PBE0 and HISS are single points at those structures, at 510 eV. DD-PBE0 has 1/ε∞ = 0.292 of exact exchange, by the film's calculated ε∞, and HISS is a double range-separated hybrid. An even number of electrons was relaxed without spin, and then tested for a lower magnetic state in r²SCAN, but not in the hybrids. \"HSE06, relaxed\" is no single point, but has each structure converged again in HSE06. At each charge DFT relaxed starting structures about the site. Where a first round of those gave a form of the wanted sort, with an even number of electrons, a learned potential proposed more. The lowest form of that sort was taken, which needn't be the lowest in the cell. Where hops were searched, it then settled, step by step, into any lower minimum that it reaches with its charge kept, either over less than 0.2 eV or, if that minimum is no hop away, by a way no higher than its lowest hop. The film wasn't annealed about it. At +1 it's the ion Cl⁻ at the chosen O's site, or within 2.5 Å of it. At −1, r²SCAN searched for a form that traps two further electrons on metals, of which one lies within 4.2 Å of that site or of the ion. Where there is none, or the level (+1/−1) lies over the conduction edge, it's a shallow donor as far as this search shows, and any such trap is at most metastable. Its starts had the ion at or beside its site, so that form and level are for an ion that has had no time to diffuse away. Parting into a neutral vacancy and a distant ion is often lower, and is estimated apart, where both were calculated. That adds the vacancy's formation energy to that of the added ion that is its cell's lowest in r²SCAN, with no interaction or barrier. Charge 0 wasn't searched, since all three traps of one electron that we tested gave it to the band in a larger cell. A hop moves the defect by over 1.5 Å, or changes which anions are bonded to each other. It keeps its charge all the way, and in r²SCAN has a barrier back of at least 0.15 eV. Ways on which the charge leaves for a band weren't aimed at, and don't count. A move of under 2.5 Å counts only if the ion both loses a metal and gains one. Changing places with an O was hardly searched. A hop may only cross the void that it's in, and leaving that can take several times as much, so the lowest doesn't show how mobile it is. Its hops were aimed at places between the film's atoms. Most leave its own site vacant, though an O may move in. Those by way of a second vacancy, which may be far lower, weren't searched. A hop's barrier is r²SCAN's highest saddle over the start, with no zero-point energy or correction for images. Where it has several, those within 0.1 eV of that one were tested too, and some lower ones, as where its prefactor is large. Its rate adds the waiting time over any of them that lengthens the wait by a quarter or more in some method. An untested one may still be the slowest. A rate is along that one way, and counts no time in any minimum but the start. A hop's end may fall further. A single hop may be undone, so these aren't the activation energies of diffusion. Rates are from harmonic transition-state theory with quantum modes and no thermal expansion, times Skodje and Truhlar's tunnelling factor for a parabolic barrier. A prefactor is one saddle's rate divided by exp(−barrier/kT), so it includes the zero-point energy, which the barrier leaves out. Every method's rate has r²SCAN's prefactor, in which any other mode within 15 cm⁻¹ of zero counts as 15. A hop is a site's lowest of its sort in r²SCAN, even where the defect would sooner ionise. A site has no value where none of that sort was converged, and may have none where its search suggests a lower one, so those that have one needn't be typical. Nor has it one in a method in which the hop is shallow, with a filled level at its start or a counted saddle over the conduction edge or within 0.3 eV of it. Of a site's hops that end with the same sort of bonds among anions, only the lowest counts, and none does where a lower way was left unjoined. Two sites that lead to one form and hop count once. Each quantity is over the sites that have it in all the methods shown, if there are at least four, and a method that lacks over a fifth of its sites isn't shown. Any groups are by the metals about the defect's anion at the start.", "film's_making": "The film is modelled by 8 cubic, periodic and stoichiometric cells of 168 atoms, with no surface and no hydrogen of their own. A learned potential cooled each from a melt, at 10 K/ps from 1,900 to 700 K, in a swollen box that it then released, which left it less dense, with wider voids. r²SCAN relaxed the cells to zero pressure, though a cube keeps a shear stress of about 1 GPa, and aged them: it put a vacancy (neutral, and +2) or a proton at each O, or a hydride beside each metal atom, relaxed, undid that and relaxed again, and kept any form that was over 0.04 eV lower with no O–O or metal–metal bond. A wider search can still find lower ones. A sputtered or ALD film isn't made so, and its structure may differ.", "known_errors": {"hops": "At 14 sites of seven such defects in two compositions, r²SCAN's search was repeated with about twice the starts and paths. Two, of F and Cl in an O's place, found lower starts and hadn't ended. Of the others' 14 lowest barriers, eight stayed within 0.05 eV, and six fell, by 3 to 23%, so a lower hop is often missed. Converged again in cells four times as large, in r²SCAN at the lower cutoff, 13 barriers moved by 0.06 eV (root mean square; 4% of their mean), and one of them by about 20%. Another, which moves 26 atoms, didn't converge there. At the same structures, 94 r²SCAN barriers, none of them O₂'s, differed in VASP by 0.05 eV (root mean square; 4% of their mean), and the oxide ion's by 9%. Against the RPA at the same structures, 131 barriers of F, Cl, N₂ and the oxide ion differed by 8% in r²SCAN, 4% in HSE06, 5% in DD-PBE0 and 14% in HISS (root mean squares, over their mean of 1.3 eV). These defects' prefactors weren't tested, and nor was the harmonic approximation."}, "lab_check": {"hops": "We know of no measured barrier or rate that is surely this defect's, so these values are unchecked."}, "density_g/cm³": 5.53, "sites": "8 in 8 cells, each an O that was chosen at random, apart from its cell's others", "of_which_are_in_a_lower_form_of_their_cell,_to_which_the_defect_led,_and_needn't_be_typical": 2, "sites_at_which_a_hop_was_found,_by_charge": {"+1": 8}, "the barrier of the lowest hop found at charge +1 (Cl moves to another place), in eV": {"sites": 6, "mean": {"r²SCAN": 0.92, "HSE06": 0.96, "DD-PBE0": 0.99, "HISS": 1.08, "HSE06, relaxed": 0.96}, "standard_deviation": {"r²SCAN": 0.4, "HSE06": 0.45, "DD-PBE0": 0.47, "HISS": 0.54, "HSE06, relaxed": 0.46}, "least": {"r²SCAN": 0.28, "HSE06": 0.27, "DD-PBE0": 0.26, "HISS": 0.27, "HSE06, relaxed": 0.26}, "most": {"r²SCAN": 1.4, "HSE06": 1.5, "DD-PBE0": 1.52, "HISS": 1.63, "HSE06, relaxed": 1.52}, "note": "Those that have it needn't be typical."}, "log10 of the rate per second of the lowest hop found at charge +1 (Cl moves to another place), at 100 °C": {"sites": 6, "mean": {"r²SCAN": 0.7, "HSE06": 0.1, "DD-PBE0": -0.2, "HISS": -1.5, "HSE06, relaxed": 0.1}, "standard_deviation": {"r²SCAN": 5.4, "HSE06": 6.0, "DD-PBE0": 6.2, "HISS": 7.0, "HSE06, relaxed": 6.1}}, "log10 of the rate per second of the lowest hop found at charge +1 (Cl moves to another place), at 250 °C": {"sites": 6, "mean": {"r²SCAN": 4.2, "HSE06": 3.8, "DD-PBE0": 3.6, "HISS": 2.7, "HSE06, relaxed": 3.8}, "standard_deviation": {"r²SCAN": 3.9, "HSE06": 4.3, "DD-PBE0": 4.5, "HISS": 4.9, "HSE06, relaxed": 4.4}}, "log10 of the rate per second of the lowest hop found at charge +1 (Cl moves to another place), at 400 °C": {"sites": 6, "mean": {"r²SCAN": 6.2, "HSE06": 5.9, "DD-PBE0": 5.7, "HISS": 5.0, "HSE06, relaxed": 5.9}, "standard_deviation": {"r²SCAN": 3.1, "HSE06": 3.4, "DD-PBE0": 3.5, "HISS": 3.8, "HSE06, relaxed": 3.5}}}